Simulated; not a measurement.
{"reaction": "Zn(CH3)2 + SiCl2 → Zn(SiCl2CH3)(CH3)", "what": "Insertion in the gas: SiCl2 inserts into the Zn–CH3 bond.", "about": "One reaction of two uncharged molecules in the gas. The first is a precursor for atomic layer or chemical vapour deposition, a fragment of one or the product of its earlier exchanges, and the other a co-reactant, etchant, by-product or radical that it may meet. Such reactions run where doses overlap, and are only analogues of those on a surface. The reaction was listed by rule, so the same pair may react faster in another way, and its molecules may never have been made. Each is taken as a monomer, though some, such as BH3 and many of Al's, dimerise. Formulas show which atoms are joined, and no multiple bonds.", "method": {"program": "PySCF 2.15.1, in Gaussian basis sets with density fitting. Elements beyond Kr have scalar-relativistic core potentials, and lighter ones no relativity.", "search": "The learned potential OrbMol-v2 searched each molecule's shapes, conformers and spins. It sought the path from random guesses with the bonds half made, and by drawing the free molecules together, and followed each saddle down on both sides. Isomers of one complex are taken to interconvert freely.", "structures": "The lowest few forms of each molecule and the lowest path's saddles were relaxed in ωB97X-D3(BJ), in def2-TZVP with def2-SVP on C and H. So were that path's intermediates, and the reactants' complex and the deepest one where the potential binds them by over 34 kJ/mol, in one whole spin. That functional also gave the harmonic vibrations (by finite differences), the dipoles, the Mayer bond orders and the Hirshfeld charges, whose free atoms are spherical, spin-restricted Hartree–Fock ones.", "energies": "Single points on those structures in def2-TZVPD, with no counterpoise correction. ωB97M-V is the main method, and each molecule has the spin that is lowest in it. Open shells are unrestricted, and so is a singlet saddle, pair's complex or molecule with a partly filled d shell, where ωB97X-D3(BJ) finds that lower. Those states were tested for stability only in that functional, from which the others start. The d⁰ molecules of Cr, Ru and Os were tested too, unless a doubt says otherwise, but are taken as open shells only where all four functionals prefer that by 8 kJ/mol or more, since exact exchange favours it. Other singlet molecules are restricted and untested. r²SCAN has no exact exchange, and usually puts barriers too low. Spin–orbit coupling is left out, but for the levels of free O, OH and halogen atoms, which are from separate first-order PBE0 runs in our DFT code.", "CCSD(T)": "On restricted Hartree–Fock orbitals with a frozen core, in def2-TZVPP, plus MP2's change on going to def2-QZVPP. It isn't extrapolated to a complete basis. Transition metals' outer s and p shells, and the d shells of Ga to Br and In to I, are correlated in these valence bases with no counterpoise correction, which overbinds their saddles and complexes (by up to 26 kJ/mol, or 39%, in a few tests in MP2).", "thermal_terms": "Ideal gases at 1 bar, of rigid rotors with unscaled harmonic vibrations, each in one conformer. The entropy of modes under about 100 cm⁻¹ is damped by Grimme's formula. All the methods share these terms."}, "known_errors": ["Against measurements on small molecules, ωB97M-V missed three of our five marks. Its reaction enthalpies are off by 7 kJ/mol on average (8%) in 27 cases with no transition metal, which passed, and by 20 (24%) in 14 with one, which missed. Its 16 rates of abstraction are off threefold on average, which passed. Its 12 other rates are off twentyfold, and their changes between like cases by 106%, which missed. The worst are its only two of transition metals: Ti(NMe2)4 with NH3 is ten million times too slow, for no known reason, and Fe(CO)4 with H2, which changes spin, 20,000 times too fast. Its 20 activation energies are off by 7 kJ/mol (42%), which missed. In that order CCSD(T), which lacks that Ti case, is off by 6%, 16%, elevenfold, eightfold and 21%. Four more cases have no calculated rate. Nearly all the rates are of silanes and germanes, and none is of Mo, W, Ru, Rh or Ir, nor of an exchange between centres, a silylation, an addition to an oxo or a transfer of O.", "In 47 random cases with a rate, most of them small, a separate search from other random starts gave one over ten times higher in 1 (2%), by 300,000 times, and over ten times lower in 2.", "DFT refines only the potential's lowest saddle for a stage, unless that fails. "], "molecules": {"Zn(CH3)2": {"spin": "singlet", "reacting_bonds": ["Zn–C 1.94 Å, order 1.01"], "charges_e": ["Zn +0.48"], "dipole_D": 0.0, "symmetry_number": 6}, "SiCl2": {"spin": "singlet", "dipole_D": 0.89, "symmetry_number": 2}, "Zn(SiCl2CH3)(CH3)": {"spin": "singlet", "reacting_bonds": ["Zn–Si 2.36 Å, order 0.86", "Si–C 1.86 Å, order 1.15"], "charges_e": ["Zn +0.42", "Si +0.19"], "dipole_D": 2.68, "symmetry_number": 1}}, "the_parted_bond_in_the_product": "Zn–C 3.67 Å, order 0.00", "reaction_enthalpy_at_298_K_kJ_mol": {"ωB97M-V": -177.0, "PW6B95-D3(BJ)": -183.4, "PBE0-D3(BJ)": -199.2, "r²SCAN-D4": -197.6, "CCSD(T)": -180.1, "range": "22.2 kJ/mol, 12% of their mean size", "signs": "agree"}, "of_which_zero_point_kJ_mol": 9.1, "reaction_entropy_at_298_K_J_mol_K": -149.4, "ωB97M-V_reaction_free_energy_at_1_bar_kJ_mol": {"100 °C": -120.6, "200 °C": -104.9, "300 °C": -89.3, "400 °C": -73.7}, "paths": [{"whole_spin": "singlet", "tries": 192, "path": "The lowest found, which DFT didn't confirm whole, so it has no rate. A lower one may exist.", "stages": [{"no_saddle_in_DFT": "The potential has one between the reactants' complex and the product. DFT converged no saddle from it.", "electronic_energy_of_the_potentials_saddle_over_the_free_reactants_kJ_mol": {"ωB97M-V": -14.7, "PW6B95-D3(BJ)": -25.5, "PBE0-D3(BJ)": -33.1, "r²SCAN-D4": -37.0, "range": "22.3 kJ/mol, 81% of their mean size", "signs": "agree"}}]}], "run_times": ["search over shapes, conformers and spins, with the learned potential OrbMol-v2, 3 runs (3 to 12 atoms): 10 to 24 s each on 4 vCPUs (AMD EPYC).", "ωB97X-D3(BJ) relaxations and vibrations, and single points in four functionals, in PySCF, 2 runs (3 to 9 atoms): 74 to 146 s each on 4 vCPUs (AMD EPYC).", "ωB97X-D3(BJ) relaxations and vibrations, and single points in four functionals, in PySCF (12 atoms): 383 s on 8 vCPUs (AMD EPYC).", "search for a reaction's path, with the learned potential OrbMol-v2, 2 runs (12 atoms): 278 to 502 s each on 16 vCPUs (AMD EPYC).", "ωB97X-D3(BJ) saddle search and vibrations, and single points in four functionals, in PySCF (12 atoms): 8,133 s on 8 vCPUs (AMD EPYC).", "CCSD(T) in a triple-zeta basis, and MP2 in that and a quadruple-zeta one, in PySCF (9 atoms): 268 s on 8 vCPUs (Intel Xeon).", "CCSD(T) in a triple-zeta basis, and MP2 in that and a quadruple-zeta one, in PySCF (3 atoms): 32 s on 4 vCPUs (AMD EPYC).", "CCSD(T) in a triple-zeta basis, and MP2 in that and a quadruple-zeta one, in PySCF (12 atoms): 1,713 s on 16 vCPUs (Intel Xeon)."]}